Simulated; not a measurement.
{"film": "amorphous In–Zn oxide (In:Zn = 2:1)", "defect": "one Cl in place of an O", "series": "Cl atoms in place of O in amorphous In–Zn oxide (In:Zn = 2:1), from site to site", "method": "Plane-wave PAW DFT in our DFT code, at the one k-point (¼, ¼, ¼) and at the film's own fixed lattice. r²SCAN found the structures, with the middle of a smooth cutoff at 330 eV in the searches and then at 540 eV. HSE06, DD-PBE0 and HISS are single points at those structures, at 510 eV. DD-PBE0 has 1/ε∞ = 0.246 of exact exchange, by the film's calculated ε∞, and HISS is a double range-separated hybrid. An even number of electrons was relaxed without spin, and then tested for a lower magnetic state in r²SCAN, but not in the hybrids. \"HSE06, relaxed\" is no single point, but has each structure converged again in HSE06. At each charge DFT relaxed starting structures about the site. Where a first round of those gave a form of the wanted sort, with an even number of electrons, a learned potential proposed more. The lowest form of that sort was taken, which needn't be the lowest in the cell. Where hops were searched, it then settled, step by step, into any lower minimum that it reaches with its charge kept, either over less than 0.2 eV or, if that minimum is no hop away, by a way no higher than its lowest hop. The film wasn't annealed about it. At +1 it's the ion Cl⁻ at the chosen O's site, or within 2.5 Å of it. At −1, r²SCAN searched for a form that traps two further electrons on metals, of which one lies within 4.2 Å of that site or of the ion. Where there is none, or the level (+1/−1) lies over the conduction edge, it's a shallow donor as far as this search shows, and any such trap is at most metastable. Its starts had the ion at or beside its site, so that form and level are for an ion that has had no time to diffuse away. Parting into a neutral vacancy and a distant ion is often lower, and is estimated apart, where both were calculated. That adds the vacancy's formation energy to that of the added ion that is its cell's lowest in r²SCAN, with no interaction or barrier. Charge 0 wasn't searched, since all three traps of one electron that we tested gave it to the band in a larger cell. A hop moves the defect by over 1.5 Å, or changes which anions are bonded to each other. It keeps its charge all the way, and in r²SCAN has a barrier back of at least 0.15 eV. Ways on which the charge leaves for a band weren't aimed at, and don't count. A move of under 2.5 Å counts only if the ion both loses a metal and gains one. Changing places with an O was hardly searched. A hop may only cross the void that it's in, and leaving that can take several times as much, so the lowest doesn't show how mobile it is. Its hops were aimed at places between the film's atoms. Most leave its own site vacant, though an O may move in. Those by way of a second vacancy, which may be far lower, weren't searched. A hop's barrier is r²SCAN's highest saddle over the start, with no zero-point energy or correction for images. Where it has several, those within 0.1 eV of that one were tested too, and some lower ones, as where its prefactor is large. Its rate adds the waiting time over any of them that lengthens the wait by a quarter or more in some method. An untested one may still be the slowest. A rate is along that one way, and counts no time in any minimum but the start. A hop's end may fall further. A single hop may be undone, so these aren't the activation energies of diffusion. Climbing-image nudged elastic bands (NEBs) ran towards the likeliest neighbouring minima. A saddle was sought at each hump, and any that converged was relaxed down both sides, until saddles, or NEBs with no hump, joined the two ends, or a few rounds had run. The lowest hops found are given, with each sort of end in turn. Rates are from harmonic transition-state theory with quantum modes and no thermal expansion, times Skodje and Truhlar's tunnelling factor for a parabolic barrier. A prefactor is one saddle's rate divided by exp(−barrier/kT), so it includes the zero-point energy, which the barrier leaves out. Every method's rate has r²SCAN's prefactor, in which any other mode within 15 cm⁻¹ of zero counts as 15. The modes are the whole cell's, at the lower cutoff. Structures and charges are r²SCAN's. A way that was still unjoined after a few rounds of NEBs was dropped, unless those put it under every joined hop, in which case more were run. In, Ga and Zn count as bonded to O, F or N within 2.65, 2.35 and 2.5 Å, and to Cl within 0.35 more. Two anions are bonded within 2.1 Å, or 2.3 with Cl. A metal's count of O leaves out an added O₂. Its bond to O is broken or made if it passes that length by 0.15 Å on both sides.", "film's_making": "The film is modelled by 8 cubic, periodic and stoichiometric cells of 168 atoms, with no surface and no hydrogen of their own. A learned potential cooled each from a melt, at 30 K/ps from 1,900 to 700 K, at no pressure. Most compositions were cooled more slowly, but those like this one then tend to crystallise. r²SCAN relaxed the cells to zero pressure, though a cube keeps a shear stress of about 1 GPa, and aged them: it put a vacancy (neutral, and +2) or a proton at each O, or a hydride beside each metal atom, relaxed, undid that and relaxed again, and kept any form that was over 0.04 eV lower with no O–O or metal–metal bond. A wider search can still find lower ones. A sputtered or ALD film isn't made so, and its structure may differ.", "known_errors": "At 14 sites of seven such defects in two compositions, r²SCAN's search was repeated with about twice the starts and paths. Two, of F and Cl in an O's place, found lower starts and hadn't ended. Of the others' 14 lowest barriers, eight stayed within 0.05 eV, and six fell, by 3 to 23%, so a lower hop is often missed. Converged again in cells four times as large, in r²SCAN at the lower cutoff, 13 barriers moved by 0.06 eV (root mean square; 4% of their mean), and one of them by about 20%. Another, which moves 26 atoms, didn't converge there. At the same structures, 94 r²SCAN barriers, none of them O₂'s, differed in VASP by 0.05 eV (root mean square; 4% of their mean), and the oxide ion's by 9%. Against the RPA at the same structures, 131 barriers of F, Cl, N₂ and the oxide ion differed by 8% in r²SCAN, 4% in HSE06, 5% in DD-PBE0 and 14% in HISS (root mean squares, over their mean of 1.3 eV). These defects' prefactors weren't tested, and nor was the harmonic approximation.", "lab_check": "We know of no measured barrier or rate that is surely this defect's, so these values are unchecked.", "cell": {"atoms": "In48 Zn24 O96", "side_Å": 13.05, "film's_density_g/cm³": 6.48}, "site": "cell 1, site 108 (In2Zn2), an O that was chosen at random, apart from its cell's others", "charges": [{"charge": "+1", "start": {"it_is": "a chloride ion", "its_anions": [{"atom": "Cl", "its_metals_(and_how_many_O_each_has)": "Zn at 2.34 Å (4 O), Zn at 2.53 Å (3 O), In at 2.58 Å (5 O), In at 2.63 Å (4 O)", "Bader_charge_e": -0.66}]}, "search": "36 relaxations at neighbouring places, 23 NEBs and 21 saddles, some of which may be the same", "hops": [{"hop": "Cl changes places with an O", "its_move_Å": 2.84, "its_metals": {"kept": "In2", "lost": "Zn2", "gained": "In2"}, "from_its_site_at_the_start_and_the_end_Å": [0.2, 2.7], "an_O_ends_within_1_Å_of_where_it_was": true, "saddles_on_the_way": 5, "film's_change": {"furthest_move": "Cl by 2.84 Å", "move_over_0.5_Å": "1 Cl, 4 O, 4 In and 3 Zn", "bonds_broken": "5 In–O and 3 Zn–O", "bonds_made": "5 In–O and 6 Zn–O"}, "saddle": {"its_unstable_mode_moves_most": "O", "its_anions": [{"atom": "Cl", "its_metals_(and_how_many_O_each_has)": "In at 2.49 Å (4 O), In at 2.66 Å (5 O)", "Bader_charge_e": -0.64}], "moving_O's_metals": "Zn at 1.89 Å (4 O), In at 2.10 Å (4 O), In at 2.12 Å (5 O)", "atoms_within_3.5_Å_of_the_moving_O_xyz": "O 0.00 0.00 0.00; Zn -0.18 -0.49 1.81; In 0.78 1.71 -0.94; In -0.67 -1.66 -1.13; O 1.04 -2.41 0.07; In 2.52 -1.02 -0.45; Cl 0.56 0.03 -2.76; O 2.62 1.16 -0.05; O -2.24 -1.88 0.32; O -0.11 2.92 0.46; O -1.97 0.25 2.40; Zn -1.53 2.12 1.82; O 1.46 0.05 2.90", "imaginary_wavenumber_cm⁻¹": 78}, "end": {"it_is": "a chloride ion", "its_anions": [{"atom": "Cl", "its_metals_(and_how_many_O_each_has)": "In at 2.49 Å (4 O), In at 2.72 Å (5 O), In at 2.85 Å (5 O), In at 2.91 Å (5 O)", "Bader_charge_e": -0.65}]}, "end_over_the_start_eV": {"r²SCAN": 0.52, "HSE06": 0.73, "DD-PBE0": 0.72, "HISS": 1.06, "HSE06, relaxed": 0.75}, "barrier_eV": {"r²SCAN": 1.43, "HSE06": 1.54, "DD-PBE0": 1.54, "HISS": 1.79, "HSE06, relaxed": 1.55}, "barrier's_range_across_methods": {"eV": 0.36, "percent_of_their_mean": 23}, "zero-point_change_eV": -0.04, "rates": {"100 °C": {"prefactor_THz": 11.0, "log10_of_the_rate_per_second": {"r²SCAN": -6.2, "HSE06": -7.7, "DD-PBE0": -7.7, "HISS": -11.1, "HSE06, relaxed": -7.9}, "range_in_decades": 4.8}, "250 °C": {"prefactor_THz": 9.7, "log10_of_the_rate_per_second": {"r²SCAN": -0.8, "HSE06": -1.8, "DD-PBE0": -1.8, "HISS": -4.2, "HSE06, relaxed": -2.0}, "range_in_decades": 3.4}, "400 °C": {"prefactor_THz": 9.1, "log10_of_the_rate_per_second": {"r²SCAN": 2.3, "HSE06": 1.4, "DD-PBE0": 1.4, "HISS": -0.4, "HSE06, relaxed": 1.3}, "range_in_decades": 2.7}}}], "barriers_of_the_other_hops_that_were_found,_in_r²SCAN_at_the_lower_cutoff_eV": [1.66, 1.85, 2.15, 2.95], "notes": ["While its hops were searched, it settled 0.11 eV under the first search's lowest form, in r²SCAN, and they start from there."]}], "note_on_the_runs": "A run of rough relaxations has up to four, with the time of all and the steps of the longest.", "run_times": ["rough r²SCAN relaxations of a search, in our DFT code, 10 runs (168 atoms): 325 to 907 s each on 4 vCPUs (AMD EPYC).", "rough r²SCAN bands, with their saddles and descents, in our DFT code, 23 runs (168 atoms): 206 to 6,828 s each on 4 vCPUs (AMD EPYC, Intel Xeon).", "r²SCAN saddle search and single point, in our DFT code (168 atoms): 423 s on 8 vCPUs (Intel Xeon).", "single points in HSE06, DD-PBE0, HISS, with the search for lower states, in our DFT code, 2 runs (168 atoms): 39 to 40 s each on one H100.", "HSE06 saddle search and single point, in our DFT code (168 atoms): 30 s on one H100.", "r²SCAN relaxation and single point, in our DFT code (168 atoms): 341 s on 8 vCPUs (Intel Xeon).", "HSE06 relaxation and single point, in our DFT code (168 atoms): 22 s on one H100.", "the whole cell's rough r²SCAN force constants, by finite differences, in our DFT code, 2 runs (168 atoms): 165 to 187 s each on one H100."]}